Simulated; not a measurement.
{"formula": "Ba3Sr2Ti5O15", "space_group": "C2/m", "property": "relaxed structure and ground state", "method": {"name": "SCAN", "program": "VASP 6.6.1", "in_general": "The crystal is relaxed with density functional theory in VASP, a plane-wave PAW code, using SCAN, a meta-GGA functional, with spin. DFT starts from a learned potential's guess (PET-MAD or PET-OMat) where that lies near the starting structure, and from the starting structure too where the guess goes far. A few collinear magnetic orders are tried wherever a moment survives, and the relaxation keeps the starting symmetry unless such an order lowers it. All this is at 0 K, for perfectly ordered crystals, without zero-point energy, spin–orbit coupling, a Hubbard U or long-range dispersion forces. VASP gives the energies, forces and stresses, and our own optimiser moves the atoms and the cell, with the stress corrected for the finite cutoff.", "caveats": ["The real crystal has Ba and Sr at random. This is an ordered model of it, in a supercell of five formula units, which isn't cubic."]}, "values": {"volume_Å3_per_atom": 12.35, "density_g_per_cm3": 5.73, "formation_energy_eV_per_atom": -3.458, "band_gap_eV": 2.2, "least_direct_gap_eV": 2.32, "magnetic_order": "none"}, "structure": {"cell": {"a": 16.762, "b": 5.593, "c": 6.848, "beta": 105.8}, "sites": [["Ba", "2a", 0, 0, 0], ["Ba", "4i", 0.4, 0, 0.6016], ["Sr", "4i", 0.1998, 0, 0.8006], ["Ti", "2c", 0, 0, 0.5], ["Ti", "4i", 0.2011, 0, 0.2994], ["Ti", "4i", 0.3979, 0, 0.1], ["O", "2b", 0, 0.5, 0], ["O", "4f", 0.25, 0.25, 0.5], ["O", "4i", 0.1003, 0, 0.3997], ["O", "4i", 0.299, 0, 0.1985], ["O", "8j", 0.0526, 0.2477, 0.7001], ["O", "8j", 0.1533, 0.2504, 0.0969]], "relaxed_in": "SCAN", "starting_structure": "a guess, made by putting Sr on some of the Ba sites of a supercell of BaTiO3", "before_relaxation": {"space_group": "C2/m", "cell": {"a": 16.793, "b": 5.598, "c": 6.856, "beta": 105.79}, "sites": [["Ba", "2a", 0, 0, 0], ["Ba", "4i", 0.4, 0, 0.6], ["Sr", "4i", 0.2, 0, 0.8], ["Ti", "2c", 0, 0, 0.5], ["Ti", "4i", 0.2, 0, 0.3], ["Ti", "4i", 0.4, 0, 0.1], ["O", "2b", 0, 0.5, 0], ["O", "4f", 0.25, 0.25, 0.5], ["O", "4i", 0.1, 0, 0.4], ["O", "4i", 0.3, 0, 0.2], ["O", "8j", 0.05, 0.25, 0.7], ["O", "8j", 0.15, 0.25, 0.1]]}}, "notes_on_the_results": {"notes": ["Relaxed Ba₃Sr₂Ti₅O₁₅: space group C2/m, 25 atoms in the primitive cell, 12.35 Å³ per atom, 5.73 g/cm³", "Neighbours: Ba1 and Ba2 have 12 O at 2.79 to 2.84 Å [BaO₁₂ cuboctahedron]. Sr has 12 O (6 at 2.75, 1 at 2.78 and 5 at 2.80 Å) [SrO₁₂ cuboctahedron]. Ti1, Ti2 and Ti3 have 6 O at 1.95 to 2.01 Å [TiO₆ octahedron]. O1 has 2 Ti at 2.01 Å (180° apart) and 4 Ba (2 at 2.79 and 2 at 2.80 Å). O2 and O6 have 2 Ti at 1.97 to 1.98 Å (178 to 180° apart), 2 Ba at 2.79 to 2.84 Å and 2 Sr at 2.75 to 2.80 Å. O3 and O5 have 2 Ti at 1.98 to 1.99 Å (178 to 180° apart), 3 Ba at 2.79 to 2.84 Å and 1 Sr at 2.75 to 2.80 Å. O4 has 2 Ti at 1.95 Å (179° apart), 3 Sr (1 at 2.78 and 2 at 2.80 Å) and 1 Ba at 2.82 Å. The shortest Sr–Ti distance is 3.39 Å, Ba–Ti 3.41 Å, Ti–Ti 3.90 Å, Ba–Sr 3.95 Å, Ba–Ba 3.95 Å and Sr–Sr 3.95 Å.", "Formation energy: −3.458 eV per atom, from bcc Ba (space group Im-3m), fcc Sr (space group Fm-3m, ferromagnetic in SCAN, unlike the real metal), ω-Ti (space group P6/mmm, ferrimagnetic in SCAN, unlike the real metal; SCAN puts this form 27 meV per atom lower than hcp Ti) and O₂ molecules.", "Magnetism: no moments survive from a start with parallel spins.", "Band gap (SCAN): 2.20 eV, indirect, from the zone-boundary point k = (1, 0, −0.5) to Γ. The least direct gap is 2.32 eV, at a point near k = (0.1, 0.06, 0.11). Here k is in the reciprocal axes of the conventional cell."]}, "run_times": {"this_calculation": ["The learned potential PET-MAD, first guess at the structure, which DFT may not use (25 atoms): 16 s on 4 vCPUs (AMD EPYC).", "VASP, SCAN single point (25 atoms, 16 k-points, spin-polarised, light settings): 10 min on 4 vCPUs (AMD EPYC).", "VASP, SCAN single point (25 atoms, 72 k-points): 9.3 min on 16 vCPUs (AMD EPYC).", "The learned potential PET-OMat, finite-difference Hessian to precondition DFT's relaxation (25 atoms): 10 s on 4 vCPUs (AMD EPYC).", "VASP, SCAN relaxation (25 atoms, 16 k-points, 3 steps): 9.1 min on 16 vCPUs (AMD EPYC).", "VASP, SCAN single point with band energies (25 atoms, 36 k-points, bands at 211 k-points): 51 min on 16 vCPUs (AMD EPYC).", "Together these used 19 vCPU-hours."]}}